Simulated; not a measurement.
{"material": "P-6m2 MoP(0001) on R-3m GeSb₂Te₄(0001)", "family": "metals on semiconductors and insulators", "design": {"substrate": "GeSb2Te4", "film": "MoP", "fit": 1}, "method": "One abrupt interface between two stoichiometric slabs in vacuum, at 0 K, with the film strained to the substrate. Indices are on the axes of each space group's standard setting. Each crystal was relaxed beforehand in r²SCAN+rVV10 in VASP. The learned potential PET-MAD ranked its faces and endings, and with D3 chose the arrangement, and but for magnetic metals and some other magnets set the film's thinning and inner displacements and each slab's far face, which DFT holds as they are. r²SCAN+rVV10 in our DFT code (PAW, 480 eV, dipole correction) relaxed up to 6 Å on each side of the interface, and the same atoms of each slab alone, for up to three pairs of endings. The values are those of the pair with the highest work of separation less the cost of its two cuts, which is the potential's less what the bare slabs gain in DFT. Band edges are those of the unstrained bulk crystals in HSE06, plus any spin–orbit shift, lined up by the atoms' potentials in each slab's middle, and followed to the interface along any field there. The spin–orbit shifts of GeSb₂Te₄ are HSE06's own, on that build. They're how far the whole zone's edges move, against the mean potential, when the coupling is turned on.", "check_against_measurements": {"summary": "The barriers were compared with published measurements on 249 pairs, whatever face was measured and with a pair's two barriers related by its measured gap, and were 0.45 eV off for electrons and 0.53 for holes (root mean square), with the largest misses on wide gaps. Their differences between two substrates under one metal beat predicting none, though for electrons only narrowly without the gaps of over 5 eV, but those between two metals on one substrate didn't: they were 0.44 eV off against 0.38, though 70% of those measured at 0.2 eV or more had the right sign. The works were compared with those of 62 pairs, mostly from liquid drops on ceramics or glass and then raised by 28% (the median by which the solid metals' calculated surface energies exceed their liquids' measured surface tensions), and were 0.76 J/m² too high on average, most of all on nitrides, SiC and diamond, and their differences were worse than predicting none (1.04 against 0.54 J/m²). The dipole is unchecked. Where two metals' barriers were calculated to differ by 0.65 eV or more, the measured difference was typically a third of that, so a ranking of metals is the calculation's, and may not hold in real contacts. The 25 electron barriers that were calculated at 0.6 eV or less, with 1.5 eV or more for holes, were 0.5 eV too low on average. About a fifth of the library was added after this comparison: most of its magnets, ordered alloys and semimetals, every crystal of over 24 atoms, and those with Pr, Nd or a noble gas. Eleven electron barriers with those metals, seven of them Cr's, were then 0.77 eV off, or 0.43 without Cr on BN, which was 2.2 eV too low. Three more were stopped unfinished.", "properties": {"electron barrier": {"bar": "missed, with an error in a change of substrate of 0.63 eV, against a bar of 0.40 and 1.31 for predicting no change", "least_change_taken_as_resolved": "0.65 eV"}, "hole barrier": {"bar": "missed, with an error in a change of substrate of 0.80 eV, against a bar of 0.40 and 1.71 for predicting no change", "least_change_taken_as_resolved": "0.8 eV"}}, "failed": {"a barrier's change between two metals on one substrate": "an error of 0.44 eV, against a bar of 0.40 and 0.38 for predicting no change", "work of separation": "an error in a change of 1.04 J/m², against a bar of 0.45 and 0.54 for predicting no change"}}, "known_limit": "Against measurements of liquid metals on crystals with a gap, this method's works of separation did worse than predicting no change. They are those of ideal, clean faces, and can be many times the measured ones, above all on diamond, SiC and nitrides. Our DFT code often warns that a k-mesh, which is shifted off Γ, lacks the crystal's symmetry. For 107 bulk crystals with that warning, the HSE06 gaps were within 0.1 eV of VASP's. Its effect on the slabs is untested.", "warnings": ["GeSb₂Te₄ is a small ordered cell, which stands for a crystal whose mixed atoms are usually disordered. Its gap and band edges may differ from a random one's by a few tenths of an eV.", "Nothing tests how far the two crystals would react in time, or whether this interface could be grown. Other faces, endings or oxygen contents can give very different values."], "caution": "Some of these results are doubtful; see the notes after them.", "substrate": {"formula": "GeSb2Te4", "space_group": "R-3m", "lattice_lengths_A": [4.26, 4.26, 41.25], "face": "(0001)", "cells_in_the_ending": 1, "outer_planes_before_relaxing": "Te, Sb at 1.7 Å", "on_the_relaxed_bare_face": "each element's outermost atom lies at a depth of 0.0 Å for Te, 1.7 Å for Sb and 5.4 Å for Ge", "hse06_gap_eV": 0.12, "r2scan_rvv10_gap_without_spin_orbit_coupling_eV": 0.31, "spin_orbit_coupling_included": true, "bare_ionisation_energy_eV": 4.61, "bare_electron_affinity_eV": 4.48}, "film": {"formula": "MoP", "space_group": "P-6m2", "lattice_lengths_A": [3.229, 3.229, 3.18], "face": "(0001)", "cells_in_the_ending": 1, "outer_planes_before_relaxing": "Mo, P at 1.6 Å", "on_the_relaxed_bare_face": "each element's outermost atom lies at a depth of 0.0 Å for Mo and 1.4 Å for P", "note": "The lattice lengths are the unstrained crystal's, and the bare levels the strained film's.", "bare_work_function_eV": 4.25}, "fit": "7 cells of MoP(0001) on 4 of GeSb₂Te₄(0001), with [1-540] along [1-210], in 62.9 Å² and 112 atoms; the film is strained by −0.3% and −0.3% in the plane and +0.3% along its normal", "values": {"electron_barrier_eV": -0.1, "hole_barrier_eV": 0.22, "work_of_separation_J_per_m2": 1.93, "shortest_distance_across_A": 2.67, "interface_dipole_eV": -0.14}, "standard_errors": {"electron_barrier_eV": 0.1, "hole_barrier_eV": 0.1, "interface_dipole_eV": 0.1}, "definitions": {"electron_barrier_eV": "The substrate's conduction edge less the Fermi level.", "hole_barrier_eV": "The Fermi level less the substrate's valence edge.", "work_of_separation_J_per_m2": "The energy to part the interface into two relaxed slabs, with the film still strained.", "shortest_distance_across_A": "The shortest distance between an atom of the substrate and one of the film.", "interface_dipole_eV": "How far joining raises the film's levels against the substrate's, from where a common vacuum level puts them.", "standard_errors": "Rough allowances for tied endings, a field in a slab, charge in r²SCAN's bands or a semimetal's gap on the k-mesh. They aren't statistical, and leave out the method's own error."}, "search": ["the learned potential PET-MAD, with D3's dispersion, relaxed 32 placings of 2 pairs of endings, and has a work of separation of 2.14 J/m² for this one", "GeSb₂Te₄ ends, before relaxing and in one cell of its face, in Te, Sb at 1.7 Å", "MoP ends, before relaxing and in one cell of its face, in Mo, P at 1.6 Å"], "other_endings": [], "bonding": "shortest distance across 2.67 Å (Mo–Te, the film's atom first); contacts within 1.17 times their covalent radii and 0.7 Å of both atoms' shortest: Mo–Te 15.9 per nm² at 2.67–3.38 Å", "structure": {"cell_A": [[8.52, 0.0, 0.0], [-4.26, 7.378, 0.0], [0.0, 0.0, 51.2]], "symbols": "Te Sb Te Ge Te Sb Te Te Sb Te Ge Te Sb Te Te Sb Te Ge Te Sb Te Te Sb Te Ge Te Sb Te Te Sb Te Ge Te Sb Te Te Sb Te Ge Te Sb Te Te Sb Te Ge Te Sb Te Te Sb Te Ge Te Sb Te P Mo P Mo P Mo P Mo P Mo P Mo P Mo P Mo P Mo P Mo P Mo P Mo P Mo P Mo P Mo P Mo P Mo P Mo P Mo P Mo P Mo P Mo P Mo P Mo P Mo P Mo P Mo P Mo", "substrate_atoms": 56, "positions_from_the_learned_potential_A": [[0.0, 2.46, 6.6], [2.14, 1.23, 8.3], [0.0, 0.0, 10.31], [-0.0, 2.46, 11.97], [2.13, 1.23, 13.65], [2.13, 3.69, 15.66], [-0.0, 2.46, 17.36], [2.13, 1.23, 20.32], [0.0, 0.0, 22.02], [0.0, 2.46, 24.03], [2.13, 1.23, 25.72], [2.11, 3.73, 27.32], [-0.0, 2.36, 29.28], [1.93, 1.03, 31.5], [-2.13, 6.15, 6.6], [0.01, 4.92, 8.3], [-2.13, 3.69, 10.31], [-2.13, 6.15, 11.97], [-0.0, 4.92, 13.65], [-0.0, 7.38, 15.66], [-2.13, 6.15, 17.36], [-0.0, 4.92, 20.32], [-2.13, 3.69, 22.02], [-2.13, 6.15, 24.03], [-0.0, 4.92, 25.72], [4.25, 0.12, 27.43], [-1.98, 6.03, 29.35], [0.33, 4.57, 31.43], [4.26, 2.46, 6.6], [6.4, 1.23, 8.3], [4.26, 0.0, 10.31], [4.26, 2.46, 11.97], [6.39, 1.23, 13.65], [6.39, 3.69, 15.66], [4.26, 2.46, 17.36], [6.39, 1.23, 20.32], [4.26, 0.0, 22.02], [4.26, 2.46, 24.03], [6.39, 1.23, 25.72], [6.38, 3.69, 27.52], [4.1, 2.41, 29.35], [6.26, 1.24, 30.96], [2.13, 6.15, 6.6], [4.27, 4.92, 8.3], [2.13, 3.69, 10.31], [2.13, 6.15, 11.97], [4.26, 4.92, 13.65], [4.26, 7.38, 15.66], [2.13, 6.15, 17.36], [4.26, 4.92, 20.32], [2.13, 3.69, 22.02], [2.13, 6.15, 24.03], [4.26, 4.92, 25.72], [-4.2, 7.27, 27.55], [2.15, 6.06, 29.42], [4.37, 5.19, 31.29], [1.78, 0.99, 44.6], [1.17, 2.74, 43.01], [1.78, 0.99, 41.42], [1.17, 2.75, 39.82], [1.77, 1.0, 38.21], [1.17, 2.75, 36.62], [1.78, 0.99, 34.96], [1.16, 2.81, 33.48], [3.0, 7.31, 44.6], [6.65, 1.69, 43.01], [2.99, 7.31, 41.42], [6.65, 1.69, 39.82], [3.0, 7.31, 38.22], [6.67, 1.69, 36.66], [2.99, 7.33, 34.95], [6.55, 1.7, 33.56], [5.43, 5.2, 44.6], [-3.7, 6.96, 43.01], [5.43, 5.2, 41.42], [-3.7, 6.96, 39.82], [5.43, 5.21, 38.22], [-3.7, 6.97, 36.63], [5.41, 5.22, 35.0], [-3.72, 6.92, 33.47], [-0.04, 6.26, 44.6], [3.61, 0.64, 43.01], [-0.05, 6.26, 41.42], [3.6, 0.64, 39.82], [-0.04, 6.26, 38.21], [3.6, 0.63, 36.64], [-0.05, 6.25, 34.95], [3.69, 0.7, 33.55], [2.39, 4.15, 44.6], [1.78, 5.91, 43.01], [2.39, 4.15, 41.42], [1.78, 5.91, 39.82], [2.38, 4.16, 38.22], [1.78, 5.91, 36.63], [2.4, 4.17, 34.94], [1.77, 5.9, 33.49], [4.82, 2.04, 44.6], [4.21, 3.8, 43.01], [4.82, 2.04, 41.42], [4.21, 3.8, 39.82], [4.82, 2.04, 38.22], [4.2, 3.81, 36.66], [4.83, 2.05, 35.08], [4.27, 3.76, 33.56], [-0.65, 3.09, 44.6], [-1.26, 4.85, 43.01], [-0.66, 3.1, 41.42], [-1.27, 4.86, 39.82], [-0.65, 3.1, 38.22], [-1.26, 4.86, 36.64], [-0.67, 3.09, 34.97], [-1.3, 4.82, 33.54]], "relaxed_positions_A": [[0.0, 2.46, 6.6], [2.14, 1.23, 8.3], [0.0, 0.0, 10.31], [0.0, 2.46, 11.97], [2.13, 1.23, 13.65], [2.13, 3.69, 15.66], [0.0, 2.46, 17.36], [2.13, 1.23, 20.32], [0.0, 0.0, 22.02], [0.0, 2.46, 24.03], [2.13, 1.23, 25.72], [2.15, 3.75, 27.26], [-0.02, 2.38, 29.17], [1.93, 0.95, 31.52], [-2.13, 6.15, 6.6], [0.01, 4.92, 8.3], [-2.13, 3.69, 10.31], [-2.13, 6.15, 11.97], [0.0, 4.92, 13.65], [0.0, 7.38, 15.66], [-2.13, 6.15, 17.36], [0.0, 4.92, 20.32], [-2.13, 3.69, 22.02], [-2.13, 6.15, 24.03], [0.0, 4.92, 25.72], [4.26, 0.14, 27.44], [-2.07, 5.98, 29.3], [0.31, 4.39, 31.48], [4.26, 2.46, 6.6], [6.4, 1.23, 8.3], [4.26, 0.0, 10.31], [4.26, 2.46, 11.97], [6.39, 1.23, 13.65], [6.39, 3.69, 15.66], [4.26, 2.46, 17.36], [6.39, 1.23, 20.32], [4.26, 0.0, 22.02], [4.26, 2.46, 24.03], [6.39, 1.23, 25.72], [6.41, 3.71, 27.39], [3.97, 2.4, 29.31], [6.27, 1.34, 30.92], [2.13, 6.15, 6.6], [4.27, 4.92, 8.3], [2.13, 3.69, 10.31], [2.13, 6.15, 11.97], [4.26, 4.92, 13.65], [4.26, 7.38, 15.66], [2.13, 6.15, 17.36], [4.26, 4.92, 20.32], [2.13, 3.69, 22.02], [2.13, 6.15, 24.03], [4.26, 4.92, 25.72], [-4.23, 7.29, 27.47], [2.01, 6.11, 29.65], [4.28, 5.21, 31.35], [1.79, 0.9, 44.65], [1.18, 2.66, 43.06], [1.79, 0.91, 41.47], [1.18, 2.67, 39.87], [1.79, 0.91, 38.27], [1.17, 2.68, 36.68], [1.79, 0.9, 35.07], [1.19, 2.7, 33.54], [3.01, 7.23, 44.65], [6.66, 1.61, 43.06], [3.0, 7.23, 41.47], [6.65, 1.61, 39.87], [3.0, 7.23, 38.28], [6.66, 1.61, 36.7], [3.01, 7.23, 35.02], [6.58, 1.58, 33.58], [5.44, 5.12, 44.65], [-3.69, 6.88, 43.06], [5.44, 5.12, 41.47], [-3.69, 6.88, 39.87], [5.44, 5.13, 38.28], [-3.7, 6.88, 36.69], [5.44, 5.11, 35.08], [-3.68, 6.82, 33.55], [-0.04, 6.18, 44.65], [3.61, 0.56, 43.06], [-0.04, 6.18, 41.47], [3.61, 0.56, 39.87], [-0.03, 6.17, 38.27], [3.62, 0.55, 36.71], [-0.02, 6.18, 35.05], [3.63, 0.58, 33.62], [2.4, 4.07, 44.65], [1.79, 5.83, 43.06], [2.39, 4.07, 41.47], [1.79, 5.83, 39.87], [2.39, 4.07, 38.27], [1.79, 5.82, 36.69], [2.41, 4.07, 35.02], [1.78, 5.81, 33.55], [4.83, 1.96, 44.65], [4.22, 3.72, 43.06], [4.83, 1.96, 41.47], [4.22, 3.72, 39.87], [4.83, 1.96, 38.28], [4.21, 3.72, 36.7], [4.83, 1.96, 35.08], [4.26, 3.71, 33.61], [-0.64, 3.01, 44.65], [-1.25, 4.77, 43.06], [-0.65, 3.01, 41.47], [-1.26, 4.77, 39.87], [-0.65, 3.01, 38.28], [-1.25, 4.76, 36.7], [-0.66, 3.0, 35.01], [-1.25, 4.8, 33.61]], "largest_force_eV_per_A": 0.052}, "notes_on_the_results": {"warnings": ["Spin–orbit coupling may close or invert GeSb₂Te₄'s gap, so its edges may be out by a few tenths of an eV.", "A negative barrier's size isn't reliable, since the edges were corrected after the charge had settled, and the k-mesh misses the band's extremum. It means that there is little or no barrier, and that the other is about the gap.", "The comparison with measurements had no search of the whole zone, and took every spin–orbit shift from r²SCAN, so it doesn't test how the edges of GeSb₂Te₄ are found here."]}, "run_times": ["structure search with the learned potential PET-MAD and D3 (112 atoms): 107 s on 16 vCPUs (Intel Xeon).", "r²SCAN+rVV10 potentials and edges of a bulk crystal in our DFT code (7 atoms): 18 s on 16 vCPUs (Intel Xeon).", "HSE06 band edges of a bulk crystal in our DFT code (7 atoms): 31 s on 16 vCPUs (AMD EPYC).", "r²SCAN+rVV10 relaxation of a slab in our DFT code, 3 runs (56 to 112 atoms): 43 to 522 s each on 16 vCPUs (AMD EPYC, Intel Xeon).", "r²SCAN+rVV10 single point of a slab in our DFT code, 3 runs (56 to 112 atoms): 29 to 275 s each on 16 vCPUs (AMD EPYC, Intel Xeon).", "HSE06 band edges of GeSb₂Te₄, at listed points and over the zone, in our DFT code (7 atoms): 35 s on 16 vCPUs (Intel Xeon).", "HSE06 band edges of GeSb₂Te₄ over the zone, without and with spin–orbit coupling, each started from r²SCAN, in our DFT code (7 atoms): 131 s on 16 vCPUs (Intel Xeon)."]}